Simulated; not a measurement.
{"formula": "RaB2H6", "space_group": "R3m", "property": "Bader charges", "method": {"name": "r²SCAN+rVV10, with Bader's analysis of the density", "program": "our DFT code", "known_error": "In our tests on over 100 crystals, our DFT code's and VASP's mean charges of an element differed by 0.01 e in the median, and by about 0.3 e at most, in perchlorates, where our DFT code's match a calculation with all the electrons."}, "notes": ["A Bader charge is not an oxidation state: in a salt it's usually smaller, and in an alloy it also counts how the atoms share the space.", "Our own script averages the atoms' charges, and gives any maximum of the density on a bond between two like atoms of a non-metal or metalloid to those atoms.", "The values leave out spin–orbit coupling.", "The remaining notes are on the crystal's structure and ground state.", "Nearly all the compounds of Ra from which the hull is built are copies of like elements' compounds, so a missing competing phase is likelier than usual.", "The gap in r²SCAN+rVV10 is typically 20 to 30% too narrow, by our tests."], "values": {"mean_charges_e": {"Ra": 1.63, "B": 1.16, "H": -0.66}, "mean_basin_volumes_Å3": {"Ra": 30.9, "B": 5.2, "H": 10.4}}, "structure": {"cell": {"a": 5.067, "c": 14.058}, "sites": [["Ra", "3a", 0, 0, 0], ["B", "3a", 0, 0, 0.2583], ["B", "3a", 0, 0, 0.3859], ["H", "9b", 0.129, 0.871, 0.4214], ["H", "9b", 0.1296, 0.8704, 0.2245]], "relaxed_in": "r²SCAN+rVV10", "starting_structure": "a guess, made by putting other elements into another crystal's structure, with its cell estimated from like compounds, by learned potentials and a fit to DFT's volumes"}, "ground_state": {"method": "r²SCAN+rVV10", "program": "our DFT code", "energy_above_hull_meV_per_atom": 32, "magnetic_order": "none"}, "run_times": {"this_property": ["Our DFT code, r²SCAN+rVV10 single point with Bader charges (9 atoms, 432 k-points): 24 s on 4 vCPUs (Intel Xeon)."]}}